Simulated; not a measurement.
{"material": "P6₃/mcm Hf₅Al₃N(0001) on P6₃/mmc InSe(0001)", "family": "metals on semiconductors and insulators", "design": {"substrate": "InSe", "film": "Hf5Al3N", "fit": 1}, "method": "One abrupt interface between two stoichiometric slabs in vacuum, at 0 K, with the film strained to the substrate. Indices are on the axes of each space group's standard setting. Each crystal was relaxed beforehand in r²SCAN+rVV10 in VASP. The learned potential PET-MAD ranked its faces and endings, and with D3 chose the arrangement, and but for magnetic metals and some other magnets set the film's thinning and inner displacements and each slab's far face, which DFT holds as they are. r²SCAN+rVV10 in our DFT code (PAW, 480 eV, dipole correction) relaxed up to 6 Å on each side of the interface, and the same atoms of each slab alone, for up to three pairs of endings. The values are those of the pair with the highest work of separation less the cost of its two cuts, which is the potential's less what the bare slabs gain in DFT. Band edges are those of the unstrained bulk crystals in HSE06, plus any spin–orbit shift from r²SCAN in VASP, lined up by the atoms' potentials in each slab's middle, and followed to the interface along any field there.", "check_against_measurements": {"summary": "The barriers were compared with published measurements on 249 pairs, whatever face was measured and with a pair's two barriers related by its measured gap, and were 0.45 eV off for electrons and 0.53 for holes (root mean square), with the largest misses on wide gaps. Their differences between two substrates under one metal beat predicting none, though for electrons only narrowly without the gaps of over 5 eV, but those between two metals on one substrate didn't: they were 0.44 eV off against 0.38, though 70% of those measured at 0.2 eV or more had the right sign. The works were compared with those of 62 pairs, mostly from liquid drops on ceramics or glass and then raised by 28% (the median by which the solid metals' calculated surface energies exceed their liquids' measured surface tensions), and were 0.76 J/m² too high on average, most of all on nitrides, SiC and diamond, and their differences were worse than predicting none (1.04 against 0.54 J/m²). The dipole is unchecked. Where two metals' barriers were calculated to differ by 0.65 eV or more, the measured difference was typically a third of that, so a ranking of metals is the calculation's, and may not hold in real contacts. The 25 electron barriers that were calculated at 0.6 eV or less, with 1.5 eV or more for holes, were 0.5 eV too low on average. About a fifth of the library was added after this comparison: most of its magnets, ordered alloys and semimetals, every crystal of over 24 atoms, and those with Pr, Nd or a noble gas. Eleven electron barriers with those metals, seven of them Cr's, were then 0.77 eV off, or 0.43 without Cr on BN, which was 2.2 eV too low. Three more were stopped unfinished.", "properties": {"electron barrier": {"bar": "missed, with an error in a change of substrate of 0.63 eV, against a bar of 0.40 and 1.31 for predicting no change", "least_change_taken_as_resolved": "0.65 eV"}, "hole barrier": {"bar": "missed, with an error in a change of substrate of 0.80 eV, against a bar of 0.40 and 1.71 for predicting no change", "least_change_taken_as_resolved": "0.8 eV"}}, "failed": {"a barrier's change between two metals on one substrate": "an error of 0.44 eV, against a bar of 0.40 and 0.38 for predicting no change", "work of separation": "an error in a change of 1.04 J/m², against a bar of 0.45 and 0.54 for predicting no change"}}, "known_limit": "Against measurements of liquid metals on crystals with a gap, this method's works of separation did worse than predicting no change. They are those of ideal, clean faces, and can be many times the measured ones, above all on diamond, SiC and nitrides.", "warnings": ["Nothing tests how far the two crystals would react in time, or whether this interface could be grown. Other faces, endings or oxygen contents can give very different values."], "caution": "Some of these results are doubtful; see the notes after them.", "substrate": {"formula": "InSe", "space_group": "P6_3/mmc", "lattice_lengths_A": [4.026, 4.026, 16.911], "face": "(0001)", "cells_in_the_ending": 1, "outer_planes_before_relaxing": "Se, In at 1.3 Å", "on_the_relaxed_bare_face": "each element's outermost atom lies at a depth of 0.0 Å for Se and 1.3 Å for In", "hse06_gap_eV": 1.12, "r2scan_rvv10_gap_without_spin_orbit_coupling_eV": 0.81, "spin_orbit_coupling_included": true, "bare_ionisation_energy_eV": 5.69, "bare_electron_affinity_eV": 4.57}, "film": {"formula": "Hf5Al3N", "space_group": "P6_3/mcm", "lattice_lengths_A": [8.031, 8.031, 5.629], "face": "(0001)", "cells_in_the_ending": 1, "outer_planes_before_relaxing": "Hf₂N, Hf₃Al₃ at 1.4 Å, Hf₂N at 2.8 Å", "on_the_relaxed_bare_face": "each element's outermost atom lies at a depth of 0.0 Å for Hf, 0.5 Å for N and 0.9 Å for Al", "note": "The lattice lengths are the unstrained crystal's, and the bare levels the strained film's.", "bare_work_function_eV": 3.2}, "fit": "1 cell of Hf₅Al₃N(0001) on 4 of InSe(0001), with [2-1-10] along [11-20], in 56.1 Å² and 93 atoms; the film is strained by +0.2% and +0.2% in the plane and −0.3% along its normal", "values": {"electron_barrier_eV": 0.55, "hole_barrier_eV": 0.57, "work_of_separation_J_per_m2": 2.29, "shortest_distance_across_A": 2.13, "interface_dipole_eV": -1.92}, "standard_errors": {}, "definitions": {"electron_barrier_eV": "The substrate's conduction edge less the Fermi level.", "hole_barrier_eV": "The Fermi level less the substrate's valence edge.", "work_of_separation_J_per_m2": "The energy to part the interface into two relaxed slabs, with the film still strained.", "shortest_distance_across_A": "The shortest distance between an atom of the substrate and one of the film.", "interface_dipole_eV": "How far joining raises the film's levels against the substrate's, from where a common vacuum level puts them."}, "search": ["the learned potential PET-MAD, with D3's dispersion, relaxed 32 placings of 2 pairs of endings, and has a work of separation of 2.21 J/m² for this one", "InSe ends, before relaxing and in one cell of its face, in Se, In at 1.3 Å", "Hf₅Al₃N ends, before relaxing and in one cell of its face, in Hf₂N, Hf₃Al₃ at 1.4 Å, Hf₂N at 2.8 Å"], "other_endings": ["in the same DFT with Hf₅Al₃N ending in Hf₃Al₃, Hf₂N at 1.4 Å, Hf₃Al₃ at 2.8 Å, which ranks 1.50 J/m² behind: electron barrier 0.59 eV, hole barrier 0.53 eV, dipole −0.60 eV and work of separation 0.86 J/m², with a bare work function of 4.56 eV for Hf₅Al₃N and Al–Se nearest across (its joined cell's furthest atom, of Se, moved 1.57 Å; less sure, for a rearranged joined cell)"], "bonding": "shortest distance across 2.13 Å (N–In, the film's atom first); contacts within 1.17 times their covalent radii and 0.7 Å of both atoms' shortest: N–In 1.8 per nm² at 2.13 Å, Hf–Se 17.8 per nm² at 2.60–3.17 Å, Al–Se 1.8 per nm² at 2.80 Å, Hf–In 1.8 per nm² at 3.27 Å", "structure": {"cell_A": [[8.051, 0.0, 0.0], [-4.026, 6.973, 0.0], [0.0, 0.0, 50.4]], "symbols": "Se In In Se Se In In Se Se In In Se Se In In Se Se In In Se Se In In Se Se In In Se Se In In Se Se In In Se Se In In Se Se In In Se Se In In Se Hf Hf Hf Al Al Al Hf Hf N Hf Hf Hf Al Al Al Hf Hf N Hf Hf Hf Al Al Al Hf Hf N Hf Hf Hf Al Al Al Hf Hf N Hf Hf Hf Al Al Al Hf Hf N", "substrate_atoms": 48, "positions_from_the_learned_potential_A": [[0.01, 2.33, 6.79], [2.02, 1.17, 8.06], [2.01, 1.16, 10.86], [0.0, 2.32, 12.13], [2.01, 1.16, 15.26], [0.0, 2.32, 16.52], [0.0, 2.32, 19.31], [2.01, 1.16, 20.58], [0.0, 2.32, 23.71], [2.03, 1.17, 25.06], [2.93, 0.74, 27.73], [1.57, 2.87, 29.89], [-2.01, 5.82, 6.79], [0.01, 4.66, 8.06], [0.0, 4.65, 10.86], [-2.01, 5.81, 12.13], [0.0, 4.65, 15.26], [-2.01, 5.81, 16.52], [-2.01, 5.81, 19.31], [0.0, 4.65, 20.58], [-2.01, 5.81, 23.71], [-0.01, 4.66, 24.83], [2.69, 6.31, 27.23], [0.17, 5.2, 27.39], [4.03, 2.33, 6.79], [6.04, 1.17, 8.06], [6.04, 1.16, 10.86], [4.03, 2.32, 12.13], [6.04, 1.16, 15.26], [4.03, 2.32, 16.52], [4.03, 2.32, 19.31], [6.04, 1.16, 20.58], [4.03, 2.32, 23.71], [6.04, 1.22, 25.07], [-3.31, 6.84, 29.23], [5.47, 0.01, 29.89], [2.02, 5.82, 6.79], [4.03, 4.66, 8.06], [4.03, 4.65, 10.86], [2.01, 5.81, 12.13], [4.03, 4.65, 15.26], [2.01, 5.81, 16.52], [2.01, 5.81, 19.31], [4.03, 4.65, 20.58], [2.01, 5.81, 23.71], [4.05, 4.64, 25.04], [4.86, 2.95, 27.32], [5.65, 4.07, 29.85], [2.26, 6.96, 43.33], [0.99, 1.58, 43.33], [-3.03, 5.38, 43.33], [-0.74, 6.96, 43.61], [2.49, 4.18, 43.6], [-1.53, 2.77, 43.6], [0.08, 4.64, 42.37], [4.1, 2.31, 42.37], [-3.95, 6.96, 42.12], [-2.13, 6.96, 40.69], [3.19, 5.38, 40.69], [-0.84, 1.57, 40.68], [0.81, 6.97, 40.82], [1.71, 2.83, 40.82], [-2.31, 4.12, 40.82], [4.1, 2.32, 39.37], [0.07, 4.64, 39.37], [-3.95, 6.96, 39.32], [2.28, 6.97, 37.93], [0.99, 1.56, 37.93], [-3.05, 5.39, 37.93], [-0.71, 6.97, 37.93], [2.48, 4.16, 37.93], [-1.55, 2.79, 37.93], [0.07, 4.64, 36.53], [4.1, 2.31, 36.53], [-3.96, 6.96, 36.53], [-2.13, 6.96, 35.14], [3.19, 5.38, 35.16], [-0.84, 1.57, 35.16], [0.82, 6.97, 35.05], [1.7, 2.81, 35.09], [-2.32, 4.13, 35.07], [4.07, 2.35, 33.59], [0.09, 4.61, 33.6], [-3.96, 6.95, 33.83], [2.3, 6.96, 32.41], [0.98, 1.57, 32.38], [-3.05, 5.37, 32.39], [-0.71, 6.96, 32.41], [2.45, 4.13, 32.24], [-1.57, 2.82, 32.31], [0.04, 4.84, 30.59], [4.0, 2.11, 30.57], [-3.87, 6.95, 31.27]], "relaxed_positions_A": [[0.01, 2.33, 6.79], [2.02, 1.17, 8.06], [2.01, 1.16, 10.86], [0.0, 2.32, 12.13], [2.01, 1.16, 15.26], [0.0, 2.32, 16.52], [0.0, 2.32, 19.31], [2.01, 1.16, 20.58], [0.0, 2.32, 23.71], [2.03, 1.16, 25.08], [3.0, 0.77, 27.75], [1.56, 2.89, 29.89], [-2.01, 5.82, 6.79], [0.01, 4.66, 8.06], [0.0, 4.65, 10.86], [-2.01, 5.81, 12.13], [0.0, 4.65, 15.26], [-2.01, 5.81, 16.52], [-2.01, 5.81, 19.31], [0.0, 4.65, 20.58], [-2.01, 5.81, 23.71], [-0.01, 4.66, 24.84], [2.77, 6.34, 27.22], [0.19, 5.22, 27.4], [4.03, 2.33, 6.79], [6.04, 1.17, 8.06], [6.04, 1.16, 10.86], [4.03, 2.32, 12.13], [6.04, 1.16, 15.26], [4.03, 2.32, 16.52], [4.03, 2.32, 19.31], [6.04, 1.16, 20.58], [4.03, 2.32, 23.71], [6.05, 1.2, 25.04], [-3.22, 6.85, 29.28], [5.5, -0.0, 29.88], [2.02, 5.82, 6.79], [4.03, 4.66, 8.06], [4.03, 4.65, 10.86], [2.01, 5.81, 12.13], [4.03, 4.65, 15.26], [2.01, 5.81, 16.52], [2.01, 5.81, 19.31], [4.03, 4.65, 20.58], [2.01, 5.81, 23.71], [4.05, 4.65, 25.04], [4.98, 2.95, 27.27], [5.61, 4.05, 29.81], [2.24, 6.97, 43.34], [0.97, 1.58, 43.34], [-3.05, 5.38, 43.34], [-0.76, 6.96, 43.62], [2.47, 4.18, 43.61], [-1.55, 2.78, 43.61], [0.05, 4.64, 42.38], [4.08, 2.32, 42.38], [-3.97, 6.96, 42.12], [-2.15, 6.96, 40.7], [3.17, 5.38, 40.7], [-0.86, 1.57, 40.69], [0.79, 6.97, 40.83], [1.69, 2.84, 40.83], [-2.33, 4.12, 40.83], [4.08, 2.32, 39.38], [0.05, 4.64, 39.38], [-3.97, 6.96, 39.33], [2.26, 6.97, 37.94], [0.96, 1.56, 37.94], [-3.07, 5.39, 37.94], [-0.73, 6.97, 37.94], [2.46, 4.16, 37.94], [-1.57, 2.79, 37.94], [0.05, 4.64, 36.54], [4.08, 2.32, 36.53], [-3.98, 6.96, 36.53], [-2.15, 6.97, 35.17], [3.17, 5.38, 35.18], [-0.85, 1.57, 35.16], [0.81, 6.97, 35.04], [1.68, 2.81, 35.11], [-2.34, 4.13, 35.08], [4.04, 2.37, 33.59], [0.09, 4.59, 33.59], [-3.98, 6.95, 33.85], [2.3, 6.97, 32.42], [0.97, 1.58, 32.42], [-3.07, 5.4, 32.45], [-0.7, 6.95, 32.47], [2.43, 4.12, 32.24], [-1.61, 2.84, 32.35], [0.0, 4.87, 30.54], [3.99, 2.07, 30.58], [-3.87, 6.97, 31.31]], "largest_force_eV_per_A": 0.027}, "notes_on_the_results": {"warnings": ["The joined cell has rearranged, moving an atom of Se in InSe by 4.1 Å, and another search could end elsewhere."]}, "run_times": ["structure search with the learned potential PET-MAD and D3 (93 atoms): 232 s on 16 vCPUs (AMD EPYC).", "r²SCAN+rVV10 potentials and edges of a bulk crystal in our DFT code (8 atoms): 8 s on 16 vCPUs (Intel Xeon).", "HSE06 band edges of a bulk crystal in our DFT code (8 atoms): 14 s on 16 vCPUs (Intel Xeon).", "r²SCAN+rVV10 relaxation of a slab in our DFT code, 5 runs (45 to 93 atoms): 23 to 144 s each on 16 vCPUs (AMD EPYC).", "r²SCAN+rVV10 single point of a slab in our DFT code, 5 runs (45 to 93 atoms): 71 to 699 s each on 16 vCPUs (AMD EPYC)."]}